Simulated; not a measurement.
{"formula": "KCe2S6", "space_group": "Immm", "property": "plasma frequency and Fermi velocity", "method": {"name": "r²SCAN+rVV10", "program": "The DFT code and BoltzTraP2 26.3.1", "known_error": "In our tests on 28 metals, its plasma frequencies missed the measured ones by 13% in the median and were mostly too high, most of all in the magnets Fe and FeSn, at 1.7 and 2.6 times the measured."}, "notes": ["BoltzTraP2 interpolated the bands from 420 irreducible k-points. The sums over the Fermi surface are at 300 K, without spin–orbit coupling. The plasma frequency is Drude's, unscreened. All electrons are taken to have one mean free path λ, which isn't calculated. Correlations that make electrons heavier are left out.", "These are the figures of the magnetic order that is given, and can change much with that order.", "Where Ce's 4f states lie at the Fermi level, their correlation can make the real velocity and plasma frequency far lower.", "The remaining notes are on the crystal's structure and ground state.", "r²SCAN leaves the 4f electron of trivalent Ce at the Fermi level, which can make an insulator a metal. A partly filled 4f shell has several states in r²SCAN, and a calculation can end in one that is up to 0.1 eV per atom above the lowest.", "r²SCAN+rVV10 can give a metal moments that are too large, or that the real one lacks, and can choose the wrong order."], "caution": "Some of these results are doubtful; see the notes after them.", "structure": {"cell": {"a": 4.067, "b": 5.429, "c": 20.411}, "sites": [["K", "2a", 0, 0, 0], ["Ce", "4j", 0.5, 0, 0.3169], ["S", "4i", 0, 0, 0.2225], ["S", "8l", 0, 0.1915, 0.4022]], "relaxed_in": "r²SCAN+rVV10", "starting_structure": "a guess, made by putting other elements into another crystal's structure, and relaxing or resizing it with learned potentials"}, "values": {"plasma_frequency_eV": 0.65, "rms_fermi_velocity_1e5_m_per_s": 0.9, "resistivity_times_mean_free_path_1e-16_ohm_m2": 108, "lowest_plasma_frequency_eV": 0.06, "highest_plasma_frequency_eV": 1.13, "resistivity_times_mean_free_path_along_best_axis_1e-16_ohm_m2": 36.3, "resistivity_times_mean_free_path_along_worst_axis_1e-16_ohm_m2": null, "spin_polarisation_of_current_percent": 100}, "ground_state": {"method": "r²SCAN+rVV10", "program": "dft", "energy_above_hull_meV_per_atom": 0, "magnetic_order": "ferromagnetic", "kind_of_order_is_decided_in_this_method": false}, "notes_on_the_results": {"notes": ["The plasma frequency is 1.13 eV along a, 0.07 along c and 0.06 along b, with a root mean square of 0.65.", "The resistivity times λ is 36.3 × 10⁻¹⁶ Ω m² along a, 9400 along c and 12000 along b, with a harmonic mean of 108. A product of over 999 isn't given as a value, since it is only rough, and the k-mesh's noise can make it far too low.", "The mean plasma frequency is 0.65 eV for the majority spin and 0.00 eV for the minority spin, which add in squares. In these sums the two spins have 0.50 and 0.00 states per eV and atom. With one relaxation time, the current's spin polarisation is 100%, in favour of the majority spin.", "A plasma frequency under 0.2 eV may be mostly the k-mesh's noise.", "Its free electrons move almost only along one direction. Such a metal often opens a gap by a Peierls distortion, which needs a larger cell or less symmetry than the relaxation allows.", "The remaining notes are on the crystal's structure and ground state.", "The magnetic order is undecided, since the lowest states are too close to rank with confidence."]}, "run_times": {"this_property": ["r²SCAN+rVV10 single point with band energies, 5 runs (9 atoms, 400 k-points, spin-polarised): from 10 s (bands at 176 k-points) to 33 s (bands at 420 k-points) on 16 vCPUs, summing to 95 s.", "BoltzTraP2, band interpolation and Boltzmann transport, 3 runs (9 atoms, 6 bands): from 2 s (65 irreducible k-points) to 3 s (420 irreducible k-points) on 4 vCPUs (AMD EPYC), summing to 8 s.", "Together these used 26 vCPU-minutes."]}}